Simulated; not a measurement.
{"formula": "RbScP2S6", "space_group": "Fdd2", "property": "effective masses", "method": {"name": "r²SCAN+rVV10 without spin–orbit coupling or phonons, as the bare bands' conductivity masses, averaged over each edge's carriers at 300 K", "program": "The DFT code and BoltzTraP2 26.3.1"}, "notes": ["A carrier's mass is the harmonic mean over directions.", "The distance to the next band is the least at one k-point, among the states within 0.1 eV of the edge.", "Coordinates of k are in the reciprocal axes of the conventional cell.", "The remaining notes are on the crystal's structure and ground state.", "The gap in r²SCAN+rVV10 is typically 20 to 30% too narrow, by our tests."], "caution": "Some of these results are doubtful; see the notes after them.", "structure": {"cell": {"a": 9.714, "b": 10.701, "c": 22.138}, "sites": [["Rb", "8a", 0, 0, 0], ["Sc", "8a", 0, 0, 0.3544], ["P", "16b", 0.0953, 0.4368, 0.6905], ["S", "16b", 0.0256, 0.2412, 0.3737], ["S", "16b", 0.0379, 0.2578, 0.6746], ["S", "16b", 0.068, 0.2085, 0.5234]], "relaxed_in": "r²SCAN+rVV10", "starting_structure": "a guess, made by putting other elements into another crystal's structure, and relaxing or resizing it with learned potentials"}, "values": {"electron_mass_mₑ": 4.2, "electron_masses_by_direction_mₑ": {"along a": 2.9, "along b": 4.2, "along c": 7.7}, "electron_density_of_states_mass_mₑ": 8.5, "effective_density_of_conduction_states_at_300_K_per_cm3": 6.3e+20, "conduction_bottom_at": "near k = (0.61, 0.25, 0)", "distance_to_the_next_conduction_band_eV": 0.0, "hole_mass_mₑ": 3.3, "hole_masses_by_direction_mₑ": {"along c": 2.4, "along b": 3.3, "along a": 5.5}, "hole_density_of_states_mass_mₑ": 7.2, "effective_density_of_valence_states_at_300_K_per_cm3": 4.8e+20, "valence_top_at": "near k = (0.4, 0.4, 0)", "distance_to_the_next_valence_band_eV": 0.03}, "ground_state": {"method": "r²SCAN+rVV10", "program": "dft", "energy_above_hull_meV_per_atom": 11, "magnetic_order": "none"}, "notes_on_the_results": {"on_the_method": {"known_error": "We have no test on bands as narrow as its electrons' and holes', whose masses depend strongly on the functional, and whose real carriers often hop as small polarons."}}, "run_times": {"this_property": ["r²SCAN+rVV10 single point with band energies, 6 runs (20 atoms, 25 k-points): from 16 s (bands at 27 k-points) to 72 s (bands at 320 k-points) on 16 vCPUs (AMD EPYC), summing to 3.8 min.", "r²SCAN+rVV10 single point with band energies (20 atoms, 25 k-points, bands at 2 k-points): 22 s on 4 vCPUs (Intel Xeon).", "BoltzTraP2, band interpolation and Boltzmann transport (20 atoms, 11 bands, 441 irreducible k-points): 8 s on 4 vCPUs (AMD EPYC).", "Together these used 63 vCPU-minutes."]}}